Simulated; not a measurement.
{"formula": "LuInO3", "space_group": "Pnma", "property": "elastic stiffness", "method": {"name": "r²SCAN, from the stresses under strains of about 1% with the atoms relaxed, at 0 K", "program": "dft", "known_error": "In our tests of r²SCAN on semiconductors and insulators without moments, the bulk modulus was typically 6% from the measured one (167 crystals), and the shear modulus 4%, mostly too high (57)."}, "notes": ["The constants are the independent ones, in Voigt's notation, with x along a and y in the plane of a and b.", "The first three moduli are a polycrystal's, as Hill's means of Reuss's and Voigt's bounds, and they give the sound speeds and the Debye temperature. The hydrostatic bulk modulus is a single crystal's, in the limit of zero pressure. The minimum conductivity is Cahill's estimate of what vibrations alone would carry in the same solid fully disordered, at high temperature, and isn't the crystal's.", "An elastically stable crystal can still have unstable vibrations.", "The remaining notes are on the crystal's structure and ground state.", "The gap in r²SCAN is typically 20 to 30% too narrow, by our tests."], "values": {"bulk_modulus_GPa": 166, "shear_modulus_GPa": 62.8, "young_modulus_GPa": 167, "poisson_ratio": 0.33, "elastically_stable": true, "elastic_constants_GPa": {"C11": 352, "C12": 140, "C13": 129, "C22": 169, "C23": 123, "C33": 280, "C44": 51.3, "C55": 67.6, "C66": 76.9}, "density_g_per_cm3": 8.9, "hydrostatic_bulk_modulus_GPa": 156, "bulk_modulus_bounds_GPa": [156, 176], "shear_modulus_bounds_GPa": [59.2, 66.4], "universal_anisotropy_index": 0.73, "bulk_over_shear_modulus": 2.65, "young_moduli_along_x_y_z_GPa": [231, 90.5, 187], "linear_compressibilities_along_x_y_z_per_TPa": [0.56, 4.49, 1.34], "longitudinal_sound_speed_km_per_s": 5.3, "transverse_sound_speed_km_per_s": 2.66, "mean_sound_speed_km_per_s": 2.98, "debye_temperature_K": 381, "minimum_lattice_thermal_conductivity_W_per_m_K": 1.1}, "measured": ["Measured on LuInO3 (P63cm): density 8.3 g/cm³."], "structure": {"cell": {"a": 5.719, "b": 8.158, "c": 5.402}, "sites": [["Lu", "4c", 0.0637, 0.25, 0.4744], ["In", "4a", 0, 0, 0], ["O", "4c", 0.4237, 0.25, 0.6518], ["O", "8d", 0.1907, 0.5799, 0.687]], "relaxed_in": "r²SCAN", "starting_structure": "a guess, made by putting other elements into a known structure and scaling its cell"}, "ground_state": {"method": "r²SCAN", "program": "dft", "energy_above_hull_meV_per_atom": 77, "magnetic_order": "none"}, "notes_on_the_results": {"notes": ["The remaining notes are on the crystal's structure and ground state.", "Another structure of this formula, one built by analogy in space group P6_3cm, lies 44 meV per atom below the crystal."]}, "run_times": {"this_property": ["r²SCAN relaxation in a fixed cell for the elastic constants, 7 runs (20 atoms, 72 k-points): from 12 s (1 step) to 24 s (5 steps) on 16 vCPUs, summing to 1.9 min."]}}